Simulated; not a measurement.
{"formula": "Eu2PdZn", "space_group": "Pmc2_1", "property": "plasma frequency and Fermi velocity", "method": {"name": "r²SCAN", "program": "The DFT code and BoltzTraP2 26.3.1", "known_error": "In our tests on 28 metals, its plasma frequencies missed the measured ones by 13% in the median and were mostly too high, most of all in the magnets Fe and FeSn, at 1.7 and 2.6 times the measured."}, "notes": ["BoltzTraP2 interpolated the bands from 432 irreducible k-points. The sums over the Fermi surface are at 300 K, without spin–orbit coupling. The plasma frequency is Drude's, unscreened. All electrons are taken to have one mean free path λ, which isn't calculated. Correlations that make electrons heavier are left out.", "These are the figures of the magnetic order that is given, and can change much with that order.", "The remaining notes are on the crystal's structure and ground state.", "r²SCAN puts Eu's filled 4f levels too high, which narrows the gap of a compound of divalent Eu or closes it, and its volume can be 5% too small.", "r²SCAN can choose the wrong magnetic order in a metal."], "values": {"plasma_frequency_eV": 2.77, "rms_fermi_velocity_1e5_m_per_s": 3.58, "resistivity_times_mean_free_path_1e-16_ohm_m2": 24.8, "lowest_plasma_frequency_eV": 2.44, "highest_plasma_frequency_eV": 3.15, "resistivity_times_mean_free_path_along_best_axis_1e-16_ohm_m2": 19.2, "resistivity_times_mean_free_path_along_worst_axis_1e-16_ohm_m2": 30.5, "spin_polarisation_of_current_percent": -28}, "structure": {"cell": {"a": 4.413, "b": 5.99, "c": 7.962}, "sites": [["Eu", "2a", 0, 0.1345, 0], ["Eu", "2b", 0.5, 0.381, 0.3579], ["Pd", "2a", 0, 0.3516, 0.6468], ["Zn", "2b", 0.5, 0.1345, 0.708]], "relaxed_in": "r²SCAN", "starting_structure": "a guess, made by putting other elements into another crystal's structure, and relaxing or resizing it with learned potentials"}, "ground_state": {"method": "r²SCAN", "program": "dft", "energy_above_hull_meV_per_atom": 0, "magnetic_order": "ferromagnetic"}, "notes_on_the_results": {"notes": ["The plasma frequency is 3.15 eV along a, 2.67 along c and 2.44 along b, with a root mean square of 2.77.", "The resistivity times λ is 19.2 × 10⁻¹⁶ Ω m² along a, 27.7 along c and 30.5 along b, with a harmonic mean of 24.8.", "The mean plasma frequency is 1.66 eV for the majority spin and 2.22 eV for the minority spin, which add in squares. In these sums the two spins have 0.36 and 0.25 states per eV and atom, with root-mean-square velocities of 2.79 and 4.49 × 10⁵ m/s. With one relaxation time, the current's spin polarisation is 28%, in favour of the minority spin."]}, "run_times": {"this_property": ["r²SCAN single point with band energies, 5 runs (8 atoms, 432 k-points, spin-polarised): from 46 s to 1.7 min (both of those: bands at 320 k-points) on 16 vCPUs, summing to 6.1 min.", "BoltzTraP2, band interpolation and Boltzmann transport, 3 runs (8 atoms, 32 bands): from 9 s (75 irreducible k-points) to 10 s (432 irreducible k-points) on 4 vCPUs (Intel Xeon), summing to 28 s.", "Together these used 99 vCPU-minutes."]}}